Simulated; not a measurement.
{"formula": "RaB12H12", "space_group": "P31c", "property": "effective masses", "method": {"name": "r²SCAN without spin–orbit coupling or phonons, as the bare bands' conductivity masses, averaged over each edge's carriers at 300 K", "program": "The DFT code and BoltzTraP2 26.3.1"}, "notes": ["A carrier's mass is the harmonic mean over directions.", "The distance to the next band is the least at one k-point, among the states within 0.1 eV of the edge.", "Coordinates of k are in the reciprocal axes of the conventional cell.", "The remaining notes are on the crystal's structure and ground state.", "Nearly all the compounds of Ra from which the hull is built are copies of like elements' compounds, so a missing competing phase is likelier than usual.", "The gap in r²SCAN is typically 20 to 30% too narrow, by our tests."], "caution": "Some of these results are doubtful; see the notes after them.", "values": {"electron_mass_mₑ": 0.59, "electron_masses_by_direction_mₑ": {"in the ab plane": 0.6, "along c": 0.57}, "electron_density_of_states_mass_mₑ": 0.58, "effective_density_of_conduction_states_at_300_K_per_cm3": 1.1e+19, "conduction_bottom_at": "Γ", "distance_to_the_next_conduction_band_eV": 0.54, "hole_mass_mₑ": 15, "hole_masses_by_direction_mₑ": {"in the ab plane": 17, "along c": 12}, "hole_density_of_states_mass_mₑ": 20, "effective_density_of_valence_states_at_300_K_per_cm3": 2.2e+21, "valence_top_at": "H", "distance_to_the_next_valence_band_eV": 0.0}, "structure": {"cell": {"a": 7.45, "c": 11.979}, "sites": [["Ra", "2b", "1/3", "2/3", -0.0023], ["B", "6c", 0.0918, 0.4714, 0.3478], ["B", "6c", 0.1372, 0.713, 0.4014], ["B", "6c", 0.184, 0.5452, 0.4865], ["B", "6c", 0.2123, 0.6956, 0.2628], ["H", "6c", 0.0002, 0.748, 0.9205], ["H", "6c", 0.081, 0.4595, 0.567], ["H", "6c", 0.0781, 0.4103, 0.8257], ["H", "6c", 0.1242, 0.717, 0.1847]], "relaxed_in": "r²SCAN", "starting_structure": "a guess, made by putting other elements into another crystal's structure, with its cell estimated from like compounds, by learned potentials and a fit to DFT's volumes"}, "ground_state": {"method": "r²SCAN", "program": "dft", "energy_above_hull_meV_per_atom": 0, "magnetic_order": "none"}, "notes_on_the_results": {"notes": ["HSE06 puts the valence top near k = (0.38, −0.19, 0.26), so the holes' masses may differ from these.", "A check of the slopes at some points suggests that the interpolation makes the holes about 13% too heavy."], "on_the_method": {"known_error": "We have no test on bands as narrow as its holes', whose masses depend strongly on the functional, and whose real carriers often hop as small polarons, while in our tests the electrons' masses of 12 semiconductors were 8% off HSE06's."}}, "run_times": {"this_property": ["r²SCAN single point with band energies, 5 runs (50 atoms, 18 k-points): from 14 s (bands at 51 k-points) to 3.8 min (bands at 320 k-points) on 16 vCPUs, summing to 9.4 min.", "r²SCAN single point with band energies (50 atoms, 18 k-points, bands at 1 k-point): 39 s on 4 vCPUs (Intel Xeon).", "BoltzTraP2, band interpolation and Boltzmann transport (50 atoms, 20 bands, 158 irreducible k-points): 4 s on 4 vCPUs (AMD EPYC).", "Together these used 2.6 vCPU-hours."]}}